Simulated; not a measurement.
{"series": "Thermal ALD on θ-CuAl₂(001) with Al(CH3)3 and then H2", "what_changes": "the metal's precursor", "about": "These values are gathered from the members' own records, and the series may have further members that aren't given here. A pair of members is compared in the methods that have both. The methods disagree on it if two put it in opposite orders, each by more than any stated margin, and it's otherwise too close to tell if one is within that margin. Signs are counted likewise. A percentage is null where the mean size is within the margin. Agreement between methods doesn't show that they're right.", "quantities": [{"quantity": "the lowest temperature at which the film grows, limited or not, in K", "methods_and_checks": ["Our own mean-field simulations of thermal ALD on one face of the film, every 25 °C from 50 to 650 °C, with rate constants from plane-wave DFT: rev-vdW-DF2's structures and vibrations, and each functional's single points. Doses are 10 Pa of the precursor for 2 s and 100 Pa of each co-reactant for 10 s. optB88-vdW is close kin to rev-vdW-DF2, and RPBE has no dispersion, which can give a molecule a false barrier to landing. The model has only the film's own surface and buries free carbon only where a quantity says so, so it can miss the decomposition that ends a real window. It assumes that by-products never return, so that an uphill cycle can run, that a dose of Si or B limits itself, and that just one layer of a compound film can react in a cycle, and mixes freely. It also assumes that H and a co-reactant's own species don't crowd the precursor's, though in DFT's layers they do. Many windows rest on that, so a note gives rev-vdW-DF2's value with shared crowding where it differs. Each cycle has its own list of steps, whose choice can change a carbon-bearing precursor's growth hundreds of times, and decide whether there is any. A full layer can jam, since a step's products need their whole size in it, which can give a false lack of growth. Growth can be very sensitive to those sizes: making one residue 7% smaller cut one cycle's a hundredfold, and giving fragments that differ only in H their own sizes, in place of one, moved some onsets by over 200 K, in several functionals alike. Growth counts as the film's where it's near its composition, the precursor doesn't go on depositing with its residues, and no one foreign solid stays favoured, with over one atom a nm² of its foreign elements on the face, through all the doses (in unlimited growth, the precursor's) of the last cycle, or of most of the last ones where they swing. One usually is after some dose, so a real film may be impure. Growth doesn't count as self-limited where a longer dose of the precursor, or of a co-reactant with Al or Zn, was found to raise the deposit steeply, to several layers. All four functionals put every checked deposition from a halide, a carbonyl or RuO4 too far uphill, by about half of its enthalpy's mean size, so a lack of growth, or etching, may be false even where they agree. This model missed our pass mark against published processes (70% of each outcome right, and temperatures within 50 K, better than guessing their median and 75% in order). So did an earlier version, whose cases guided its changes. It ran at its own doses, on flat faces, and is fitted to no case, but wasn't built blind to any. Growth counted, self-limited or not, at any temperature that the paper tried, unless one foreign solid stayed favoured. The figures are rev-vdW-DF2's. Its new cases are too few for a pass. Of 6 processes that grew the metal, it grew it in 3, but all of those are just old cases with one more dose. In 6 that grew an oxide or a nitride, it grew no metal, but nothing else either. For 7 precursors, its temperatures of decomposition were a mean 219 K from the published ones (42% of the absolute temperature; +162 K with its sign), or 120 K (23%; +40 K) if their carbon can become graphite, against 85 K for guessing their median. Many of the published ones are only upper bounds, and one is disputed. On the old cases, which are no test of the changes, it grew the metal in 19 of the 24 that did (RPBE in 4, and rev-vdW-DF2 in 2 if every adsorbate crowds every other), and wrongly in 3 of the 11 that didn't. It was off by 78 K (16%; +58 K) in 18 lowest reported temperatures of growth, against 47 K for guessing, and by 267 K (50%; +255 K) in 8 of decomposition, or 126 K (24%; +37 K) with graphite, against 86 K. Temperatures outside 50 to 650 °C count as those ends, and without graphite 9 of the 15 precursors didn't decompose below 650 °C. Most of the processes that grew the metal burn the ligands of Ru, Rh or Ir, and none confirms the model's growth from a chloride, or of a silicide or an aluminide. The model also missed our pass mark on published processes for Co, Cu, Ni, Pt, W and four nitrides, with no silicide or aluminide among them. They were listed beforehand, but the model was then changed after runs on closely related cycles, and a few weren't calculated. In rev-vdW-DF2 it grew the metal in 13 of 15 that did (7 if every adsorbate crowds every other, and 4 in RPBE), though two of those were only a Cu precursor's own decomposition. The count stayed at 13 until more of nitrogen's steps were added, which made it 14, but that came after these results had been seen, so the gain is no test. It grew the metal in just 2 of 12 more that had been set aside as poorer tests. It grew a conducting nitride in 2 of 10 that did, and only from 450 °C. Of 28 that gave an oxide, another nitride or nothing, it wrongly grew the conductor in 11 (4 with that crowding), and nothing in 14. With O₂ or O₃ as the only co-reactant, all 12 processes of Co, Cu, Ni and W really gave oxides, but it gave the metal in 7. It was off by a mean 122 K (23% of the absolute temperature; +89 K with its sign) in 11 lowest reported temperatures of growth, most of all on the nitrides, against 79 K for guessing their median. In 11 temperatures of decomposition, many only bounds and none on Cu or Ni, it was off by 264 K (51%; +264 K), or 135 K (26%; +84 K) with graphite, against 66 K. Those figures count as 650 °C the 2 that didn't grow below that, and the 7 that didn't decompose (1 with graphite)."], "members": [{"member": "Cu(P(CH3)3)(acac)", "note": "None up to 923 K in rev-vdW-DF2, r²SCAN+rVV10, optB88-vdW and RPBE. As the precursor lands, a ligand already lets go of much of its hold on the metal, so its binding includes that, and its first barriers aren't those of the whole molecule. Whether a search finds such a form is partly chance, and can make similar precursors' binding differ by over 2 eV. The precursor's carbon has no sink in the model's main runs, so any that stays shuts the face, and limits the growth by assumption. A lack of deposition by the precursor alone, or a window's upper end, is therefore no sign that it's stable. In the other limit, if its carbon can also become graphite with no barrier, which may be too easy, the precursor alone still stops up to 650 °C in rev-vdW-DF2. Other residues, or fragments that don't reach bare C, can still shut the face, so that is no sign of stability either. At 225 °C in optB88-vdW the cycles don't settle, but swing, and their mean is given. Such swings need the model's uniform layer, and may not be real. Near or below the simulated amounts of O*, DFT's layers rebuild the face or react, so their saturation is unsure, and a real face may go on reacting."}, {"member": "Cu(P(CH3)3)Cp", "note": "None up to 923 K in rev-vdW-DF2, r²SCAN+rVV10, optB88-vdW and RPBE. The cycles already deposit from 723 K in rev-vdW-DF2 (solid C), 648 K in r²SCAN+rVV10 (solid C) and 723 K in optB88-vdW (solid C), and only the favouring of that solid keeps this from counting. How much of it would form wasn't calculated. As the precursor lands, a ligand already lets go of much of its hold on the metal, so its binding includes that, and its first barriers aren't those of the whole molecule. Whether a search finds such a form is partly chance, and can make similar precursors' binding differ by over 2 eV. The precursor's carbon has no sink in the model's main runs, so any that stays shuts the face, and limits the growth by assumption. A lack of deposition by the precursor alone, or a window's upper end, is therefore no sign that it's stable. In the other limit, if its carbon can also become graphite with no barrier, which may be too easy, the precursor alone first goes on depositing at 325 °C in rev-vdW-DF2. Only bare C atoms and chains become graphite, so any other fragments can jam the face, and delay that by over 100 K. At 350 °C in rev-vdW-DF2; 400 °C in optB88-vdW the cycles don't settle, but swing, and their mean is given. Such swings need the model's uniform layer, and may not be real. In rev-vdW-DF2 at 350 to 400 °C a dose converts or removes nearly all of the main solid in the one layer within reach, so with a deeper reach it might go on. Near or below the simulated amounts of Cu* and CH3*, DFT's layers rebuild the face or react, so their saturation is unsure, and a real face may go on reacting."}, {"member": "Cu(acac)2", "note": "None up to 923 K in rev-vdW-DF2, r²SCAN+rVV10, optB88-vdW and RPBE. As the precursor lands, a ligand already lets go of much of its hold on the metal, so its binding includes that, and its first barriers aren't those of the whole molecule. Whether a search finds such a form is partly chance, and can make similar precursors' binding differ by over 2 eV. The precursor's carbon has no sink in the model's main runs, so any that stays shuts the face, and limits the growth by assumption. A lack of deposition by the precursor alone, or a window's upper end, is therefore no sign that it's stable. In the other limit, if its carbon can also become graphite with no barrier, which may be too easy, the precursor alone still stops up to 650 °C in rev-vdW-DF2. Other residues, or fragments that don't reach bare C, can still shut the face, so that is no sign of stability either. Near or below the simulated amounts of O*, DFT's layers rebuild the face or react, so their saturation is unsure, and a real face may go on reacting."}, {"member": "Cu(dmap)2", "note": "None up to 923 K in rev-vdW-DF2, r²SCAN+rVV10, optB88-vdW and RPBE. The cycles already deposit from 673 K in rev-vdW-DF2 (solid Al2O3), and only the favouring of that solid keeps this from counting. How much of it would form wasn't calculated. As the precursor lands, a ligand already lets go of much of its hold on the metal, so its binding includes that, and its first barriers aren't those of the whole molecule. Whether a search finds such a form is partly chance, and can make similar precursors' binding differ by over 2 eV. The precursor's carbon has no sink in the model's main runs, so any that stays shuts the face, and limits the growth by assumption. A lack of deposition by the precursor alone, or a window's upper end, is therefore no sign that it's stable. In the other limit, if its carbon can also become graphite with no barrier, which may be too easy, the precursor alone still stops up to 650 °C in rev-vdW-DF2. Other residues, or fragments that don't reach bare C, can still shut the face, so that is no sign of stability either. At 125 °C in optB88-vdW, where no growth is given, Cu starts to deposit within 200 more cycles, though perhaps not as the pure film. A functional was run so long at one temperature at most, so growth may start late at others too. At 275 °C in rev-vdW-DF2; 300 °C in r²SCAN+rVV10; 275 °C in optB88-vdW; 200 °C in RPBE the cycles don't settle, but swing, and their mean is given. Such swings need the model's uniform layer, and may not be real. In rev-vdW-DF2 at 275 to 300 °C a dose converts or removes nearly all of the main solid in the one layer within reach, so with a deeper reach it might go on. Near or below the simulated amounts of Cu*, dmap* and O*, DFT's layers rebuild the face or react, so their saturation is unsure, and a real face may go on reacting."}, {"member": "Cu(hfac)(cod)", "note": "None up to 923 K in rev-vdW-DF2, r²SCAN+rVV10, optB88-vdW and RPBE. As the precursor lands, a ligand already lets go of much of its hold on the metal, so its binding includes that, and its first barriers aren't those of the whole molecule. Whether a search finds such a form is partly chance, and can make similar precursors' binding differ by over 2 eV. The precursor's carbon has no sink in the model's main runs, so any that stays shuts the face, and limits the growth by assumption. A lack of deposition by the precursor alone, or a window's upper end, is therefore no sign that it's stable. In the other limit, if its carbon can also become graphite with no barrier, which may be too easy, the precursor alone still stops up to 650 °C in rev-vdW-DF2. Other residues, or fragments that don't reach bare C, can still shut the face, so that is no sign of stability either. Near or below the simulated amounts of F*, DFT's layers rebuild the face or react, so their saturation is unsure, and a real face may go on reacting."}, {"member": "Cu(hfac)(vtms)", "note": "None up to 923 K in rev-vdW-DF2, r²SCAN+rVV10, optB88-vdW and RPBE. The precursor's carbon has no sink in the model's main runs, so any that stays shuts the face, and limits the growth by assumption. A lack of deposition by the precursor alone, or a window's upper end, is therefore no sign that it's stable. In the other limit, if its carbon can also become graphite with no barrier, which may be too easy, the precursor alone still stops up to 650 °C in rev-vdW-DF2. Other residues, or fragments that don't reach bare C, can still shut the face, so that is no sign of stability either. Near or below the simulated amounts of F*, DFT's layers rebuild the face or react, so their saturation is unsure, and a real face may go on reacting."}, {"member": "Cu(hfac)2", "note": "None up to 923 K in rev-vdW-DF2, r²SCAN+rVV10, optB88-vdW and RPBE. The cycles already deposit from 698 K in rev-vdW-DF2 (solid C) and 723 K in optB88-vdW (solid C), and only the favouring of that solid keeps this from counting. How much of it would form wasn't calculated. As the precursor lands, a ligand already lets go of much of its hold on the metal, so its binding includes that, and its first barriers aren't those of the whole molecule. Whether a search finds such a form is partly chance, and can make similar precursors' binding differ by over 2 eV. The precursor's carbon has no sink in the model's main runs, so any that stays shuts the face, and limits the growth by assumption. A lack of deposition by the precursor alone, or a window's upper end, is therefore no sign that it's stable. In the other limit, if its carbon can also become graphite with no barrier, which may be too easy, the precursor alone still stops up to 650 °C in rev-vdW-DF2. Other residues, or fragments that don't reach bare C, can still shut the face, so that is no sign of stability either. At 375 to 400 °C in rev-vdW-DF2; 300 to 325 °C in r²SCAN+rVV10; 375 to 400 °C in optB88-vdW the cycles don't settle, but swing, and their mean is given. Such swings need the model's uniform layer, and may not be real. Near or below the simulated amounts of F* and O*, DFT's layers rebuild the face or react, so their saturation is unsure, and a real face may go on reacting."}, {"member": "[Cu(Me-amd)]2", "note": "None up to 923 K in rev-vdW-DF2, r²SCAN+rVV10, optB88-vdW and RPBE. The cycles already deposit from 623 K in rev-vdW-DF2 (solid AlN) and 598 K in r²SCAN+rVV10 (solid AlN), and only the favouring of that solid keeps this from counting. How much of it would form wasn't calculated. Any metal from the precursor by itself grows at this compound face's rates, though it would soon cover the face, so such growth may be false. As the precursor lands, a ligand already lets go of much of its hold on the metal, so its binding includes that, and its first barriers aren't those of the whole molecule. Whether a search finds such a form is partly chance, and can make similar precursors' binding differ by over 2 eV. The precursor's carbon has no sink in the model's main runs, so any that stays shuts the face, and limits the growth by assumption. A lack of deposition by the precursor alone, or a window's upper end, is therefore no sign that it's stable. In the other limit, if its carbon can also become graphite with no barrier, which may be too easy, the precursor alone first goes on depositing at 625 °C in rev-vdW-DF2. Only bare C atoms and chains become graphite, so any other fragments can jam the face, and delay that by over 100 K. At 325 °C in r²SCAN+rVV10; 175 to 200 °C in optB88-vdW the cycles don't settle, but swing, and their mean is given. Such swings need the model's uniform layer, and may not be real. Near or below the simulated amounts of Cu* and N*, DFT's layers rebuild the face or react, so their saturation is unsure, and a real face may go on reacting."}, {"member": "[Cu(iPr-amd)]2", "note": "None up to 923 K in rev-vdW-DF2, r²SCAN+rVV10, optB88-vdW and RPBE. The cycles already deposit from 598 K in r²SCAN+rVV10 (solid AlN), and only the favouring of that solid keeps this from counting. How much of it would form wasn't calculated. As the precursor lands, a ligand already lets go of much of its hold on the metal, so its binding includes that, and its first barriers aren't those of the whole molecule. Whether a search finds such a form is partly chance, and can make similar precursors' binding differ by over 2 eV. The precursor's carbon has no sink in the model's main runs, so any that stays shuts the face, and limits the growth by assumption. A lack of deposition by the precursor alone, or a window's upper end, is therefore no sign that it's stable. In the other limit, if its carbon can also become graphite with no barrier, which may be too easy, the precursor alone still stops up to 650 °C in rev-vdW-DF2. Other residues, or fragments that don't reach bare C, can still shut the face, so that is no sign of stability either. Near or below the simulated amounts of N*, DFT's layers rebuild the face or react, so their saturation is unsure, and a real face may go on reacting."}, {"member": "[CuCl]3", "note": "None up to 923 K in rev-vdW-DF2, optB88-vdW and RPBE. The cycles already deposit from 798 K in rev-vdW-DF2 (solid C) and 748 K in optB88-vdW (solid C), and only the favouring of that solid keeps this from counting. How much of it would form wasn't calculated. For this halide the functionals may err downhill. rev-vdW-DF2's enthalpy of 1/4 [CuCl]4(g) → Cu(s) + 1/2 Cl2(g) at 25 °C is 0.72 eV, 28% under ωB97M-V's 1.00 (which uses the metal's measured sublimation), and optB88-vdW's is near it. So their growth, above all by the precursor alone, may be false or begin too cold. Any metal from the precursor by itself grows at this compound face's rates, though it would soon cover the face, so such growth may be false. In rev-vdW-DF2 CuCl's dose is over 10,000 times its vapour pressure at 50 °C, so it would probably just condense there. The model doesn't let it, so any growth there may be false. In rev-vdW-DF2 at 300 to 400 °C a dose converts or removes nearly all of the main solid in the one layer within reach, so with a deeper reach it might go on. Near or below the simulated amounts of Cu*, CH3*, CH* and Cl*, DFT's layers rebuild the face or react, so their saturation is unsure, and a real face may go on reacting.", "r²SCAN+rVV10": 673.0}, {"member": "[CuI]3", "note": "None up to 923 K in rev-vdW-DF2, optB88-vdW and RPBE. For this halide the functionals may err downhill. rev-vdW-DF2's enthalpy of 1/4 [CuI]4(g) → Cu(s) + 1/2 I2(g) at 25 °C is 0.16 eV, 62% under ωB97M-V's 0.42 (which uses the metal's measured sublimation), and optB88-vdW's is near it. So their growth, above all by the precursor alone, may be false or begin too cold. Any metal from the precursor by itself grows at this compound face's rates, though it would soon cover the face, so such growth may be false. In rev-vdW-DF2 CuI's dose is over 10,000 times its vapour pressure at 50 to 175 °C, so it would probably just condense there. The model doesn't let it, so any growth there may be false. Growth counts as self-limited at 275 to 300 °C in r²SCAN+rVV10, though it's unlimited at a lower temperature. Only thresholds tell the two apart, so it may still rise in step with the dose. Near or below the simulated amounts of Cu*, CH3* and CH*, DFT's layers rebuild the face or react, so their saturation is unsure, and a real face may go on reacting.", "r²SCAN+rVV10": 698.0}]}, {"quantity": "the lowest temperature at which the precursor by itself goes on depositing its metal, or a carbide, nitride, oxide or phosphide of it, in K", "methods_and_checks": ["Our own mean-field simulations of thermal ALD on one face of the film, every 25 °C from 50 to 650 °C, with rate constants from plane-wave DFT: rev-vdW-DF2's structures and vibrations, and each functional's single points. Doses are 10 Pa of the precursor for 2 s and 100 Pa of each co-reactant for 10 s. optB88-vdW is close kin to rev-vdW-DF2, and RPBE has no dispersion, which can give a molecule a false barrier to landing. The model has only the film's own surface and buries free carbon only where a quantity says so, so it can miss the decomposition that ends a real window. It assumes that by-products never return, so that an uphill cycle can run, that a dose of Si or B limits itself, and that just one layer of a compound film can react in a cycle, and mixes freely. It also assumes that H and a co-reactant's own species don't crowd the precursor's, though in DFT's layers they do. Many windows rest on that, so a note gives rev-vdW-DF2's value with shared crowding where it differs. Each cycle has its own list of steps, whose choice can change a carbon-bearing precursor's growth hundreds of times, and decide whether there is any. A full layer can jam, since a step's products need their whole size in it, which can give a false lack of growth. Growth can be very sensitive to those sizes: making one residue 7% smaller cut one cycle's a hundredfold, and giving fragments that differ only in H their own sizes, in place of one, moved some onsets by over 200 K, in several functionals alike. Growth counts as the film's where it's near its composition, the precursor doesn't go on depositing with its residues, and no one foreign solid stays favoured, with over one atom a nm² of its foreign elements on the face, through all the doses (in unlimited growth, the precursor's) of the last cycle, or of most of the last ones where they swing. One usually is after some dose, so a real film may be impure. Growth doesn't count as self-limited where a longer dose of the precursor, or of a co-reactant with Al or Zn, was found to raise the deposit steeply, to several layers. All four functionals put every checked deposition from a halide, a carbonyl or RuO4 too far uphill, by about half of its enthalpy's mean size, so a lack of growth, or etching, may be false even where they agree. This model missed our pass mark against published processes (70% of each outcome right, and temperatures within 50 K, better than guessing their median and 75% in order). So did an earlier version, whose cases guided its changes. It ran at its own doses, on flat faces, and is fitted to no case, but wasn't built blind to any. Growth counted, self-limited or not, at any temperature that the paper tried, unless one foreign solid stayed favoured. The figures are rev-vdW-DF2's. Its new cases are too few for a pass. Of 6 processes that grew the metal, it grew it in 3, but all of those are just old cases with one more dose. In 6 that grew an oxide or a nitride, it grew no metal, but nothing else either. For 7 precursors, its temperatures of decomposition were a mean 219 K from the published ones (42% of the absolute temperature; +162 K with its sign), or 120 K (23%; +40 K) if their carbon can become graphite, against 85 K for guessing their median. Many of the published ones are only upper bounds, and one is disputed. On the old cases, which are no test of the changes, it grew the metal in 19 of the 24 that did (RPBE in 4, and rev-vdW-DF2 in 2 if every adsorbate crowds every other), and wrongly in 3 of the 11 that didn't. It was off by 78 K (16%; +58 K) in 18 lowest reported temperatures of growth, against 47 K for guessing, and by 267 K (50%; +255 K) in 8 of decomposition, or 126 K (24%; +37 K) with graphite, against 86 K. Temperatures outside 50 to 650 °C count as those ends, and without graphite 9 of the 15 precursors didn't decompose below 650 °C. Most of the processes that grew the metal burn the ligands of Ru, Rh or Ir, and none confirms the model's growth from a chloride, or of a silicide or an aluminide. The model also missed our pass mark on published processes for Co, Cu, Ni, Pt, W and four nitrides, with no silicide or aluminide among them. They were listed beforehand, but the model was then changed after runs on closely related cycles, and a few weren't calculated. In rev-vdW-DF2 it grew the metal in 13 of 15 that did (7 if every adsorbate crowds every other, and 4 in RPBE), though two of those were only a Cu precursor's own decomposition. The count stayed at 13 until more of nitrogen's steps were added, which made it 14, but that came after these results had been seen, so the gain is no test. It grew the metal in just 2 of 12 more that had been set aside as poorer tests. It grew a conducting nitride in 2 of 10 that did, and only from 450 °C. Of 28 that gave an oxide, another nitride or nothing, it wrongly grew the conductor in 11 (4 with that crowding), and nothing in 14. With O₂ or O₃ as the only co-reactant, all 12 processes of Co, Cu, Ni and W really gave oxides, but it gave the metal in 7. It was off by a mean 122 K (23% of the absolute temperature; +89 K with its sign) in 11 lowest reported temperatures of growth, most of all on the nitrides, against 79 K for guessing their median. In 11 temperatures of decomposition, many only bounds and none on Cu or Ni, it was off by 264 K (51%; +264 K), or 135 K (26%; +84 K) with graphite, against 66 K. Those figures count as 650 °C the 2 that didn't grow below that, and the 7 that didn't decompose (1 with graphite)."], "members": [{"member": "Cu(P(CH3)3)(acac)", "note": "No temperature can be given in rev-vdW-DF2, r²SCAN+rVV10, optB88-vdW and RPBE. As the precursor lands, a ligand already lets go of much of its hold on the metal, so its binding includes that, and its first barriers aren't those of the whole molecule. Whether a search finds such a form is partly chance, and can make similar precursors' binding differ by over 2 eV. The precursor's carbon has no sink in the model's main runs, so any that stays shuts the face, and limits the growth by assumption. A lack of deposition by the precursor alone, or a window's upper end, is therefore no sign that it's stable. In the other limit, if its carbon can also become graphite with no barrier, which may be too easy, the precursor alone still stops up to 650 °C in rev-vdW-DF2. Other residues, or fragments that don't reach bare C, can still shut the face, so that is no sign of stability either. Near or below the simulated amounts of O*, DFT's layers rebuild the face or react, so their saturation is unsure, and a real face may go on reacting."}, {"member": "Cu(P(CH3)3)Cp", "note": "No temperature can be given in rev-vdW-DF2, r²SCAN+rVV10, optB88-vdW and RPBE. As the precursor lands, a ligand already lets go of much of its hold on the metal, so its binding includes that, and its first barriers aren't those of the whole molecule. Whether a search finds such a form is partly chance, and can make similar precursors' binding differ by over 2 eV. The precursor's carbon has no sink in the model's main runs, so any that stays shuts the face, and limits the growth by assumption. A lack of deposition by the precursor alone, or a window's upper end, is therefore no sign that it's stable. In the other limit, if its carbon can also become graphite with no barrier, which may be too easy, the precursor alone first goes on depositing at 325 °C in rev-vdW-DF2. Only bare C atoms and chains become graphite, so any other fragments can jam the face, and delay that by over 100 K. Near or below the simulated amounts of Cu* and CH3*, DFT's layers rebuild the face or react, so their saturation is unsure, and a real face may go on reacting."}, {"member": "Cu(acac)2", "note": "No temperature can be given in rev-vdW-DF2, r²SCAN+rVV10, optB88-vdW and RPBE. As the precursor lands, a ligand already lets go of much of its hold on the metal, so its binding includes that, and its first barriers aren't those of the whole molecule. Whether a search finds such a form is partly chance, and can make similar precursors' binding differ by over 2 eV. The precursor's carbon has no sink in the model's main runs, so any that stays shuts the face, and limits the growth by assumption. A lack of deposition by the precursor alone, or a window's upper end, is therefore no sign that it's stable. In the other limit, if its carbon can also become graphite with no barrier, which may be too easy, the precursor alone still stops up to 650 °C in rev-vdW-DF2. Other residues, or fragments that don't reach bare C, can still shut the face, so that is no sign of stability either. Near or below the simulated amounts of O*, DFT's layers rebuild the face or react, so their saturation is unsure, and a real face may go on reacting."}, {"member": "Cu(dmap)2", "note": "No temperature can be given in rev-vdW-DF2, r²SCAN+rVV10, optB88-vdW and RPBE. As the precursor lands, a ligand already lets go of much of its hold on the metal, so its binding includes that, and its first barriers aren't those of the whole molecule. Whether a search finds such a form is partly chance, and can make similar precursors' binding differ by over 2 eV. The precursor's carbon has no sink in the model's main runs, so any that stays shuts the face, and limits the growth by assumption. A lack of deposition by the precursor alone, or a window's upper end, is therefore no sign that it's stable. In the other limit, if its carbon can also become graphite with no barrier, which may be too easy, the precursor alone still stops up to 650 °C in rev-vdW-DF2. Other residues, or fragments that don't reach bare C, can still shut the face, so that is no sign of stability either. Near or below the simulated amounts of Cu*, dmap* and O*, DFT's layers rebuild the face or react, so their saturation is unsure, and a real face may go on reacting."}, {"member": "Cu(hfac)(cod)", "note": "No temperature can be given in rev-vdW-DF2, r²SCAN+rVV10, optB88-vdW and RPBE. As the precursor lands, a ligand already lets go of much of its hold on the metal, so its binding includes that, and its first barriers aren't those of the whole molecule. Whether a search finds such a form is partly chance, and can make similar precursors' binding differ by over 2 eV. The precursor's carbon has no sink in the model's main runs, so any that stays shuts the face, and limits the growth by assumption. A lack of deposition by the precursor alone, or a window's upper end, is therefore no sign that it's stable. In the other limit, if its carbon can also become graphite with no barrier, which may be too easy, the precursor alone still stops up to 650 °C in rev-vdW-DF2. Other residues, or fragments that don't reach bare C, can still shut the face, so that is no sign of stability either. Near or below the simulated amounts of F*, DFT's layers rebuild the face or react, so their saturation is unsure, and a real face may go on reacting."}, {"member": "Cu(hfac)(vtms)", "note": "No temperature can be given in rev-vdW-DF2, r²SCAN+rVV10, optB88-vdW and RPBE. The precursor's carbon has no sink in the model's main runs, so any that stays shuts the face, and limits the growth by assumption. A lack of deposition by the precursor alone, or a window's upper end, is therefore no sign that it's stable. In the other limit, if its carbon can also become graphite with no barrier, which may be too easy, the precursor alone still stops up to 650 °C in rev-vdW-DF2. Other residues, or fragments that don't reach bare C, can still shut the face, so that is no sign of stability either. Near or below the simulated amounts of F*, DFT's layers rebuild the face or react, so their saturation is unsure, and a real face may go on reacting."}, {"member": "Cu(hfac)2", "note": "No temperature can be given in rev-vdW-DF2, r²SCAN+rVV10, optB88-vdW and RPBE. As the precursor lands, a ligand already lets go of much of its hold on the metal, so its binding includes that, and its first barriers aren't those of the whole molecule. Whether a search finds such a form is partly chance, and can make similar precursors' binding differ by over 2 eV. The precursor's carbon has no sink in the model's main runs, so any that stays shuts the face, and limits the growth by assumption. A lack of deposition by the precursor alone, or a window's upper end, is therefore no sign that it's stable. In the other limit, if its carbon can also become graphite with no barrier, which may be too easy, the precursor alone still stops up to 650 °C in rev-vdW-DF2. Other residues, or fragments that don't reach bare C, can still shut the face, so that is no sign of stability either. Near or below the simulated amounts of F* and O*, DFT's layers rebuild the face or react, so their saturation is unsure, and a real face may go on reacting."}, {"member": "[Cu(Me-amd)]2", "note": "No temperature can be given in RPBE. With shared crowding, none. Any metal from the precursor by itself grows at this compound face's rates, though it would soon cover the face, so such growth may be false. As the precursor lands, a ligand already lets go of much of its hold on the metal, so its binding includes that, and its first barriers aren't those of the whole molecule. Whether a search finds such a form is partly chance, and can make similar precursors' binding differ by over 2 eV. The precursor's carbon has no sink in the model's main runs, so any that stays shuts the face, and limits the growth by assumption. A lack of deposition by the precursor alone, or a window's upper end, is therefore no sign that it's stable. In the other limit, if its carbon can also become graphite with no barrier, which may be too easy, the precursor alone first goes on depositing at 625 °C in rev-vdW-DF2. Only bare C atoms and chains become graphite, so any other fragments can jam the face, and delay that by over 100 K. Near or below the simulated amounts of Cu* and N*, DFT's layers rebuild the face or react, so their saturation is unsure, and a real face may go on reacting.", "rev-vdW-DF2": 848.0, "r²SCAN+rVV10": 923.0, "optB88-vdW": 873.0}, {"member": "[Cu(iPr-amd)]2", "note": "No temperature can be given in rev-vdW-DF2, r²SCAN+rVV10, optB88-vdW and RPBE. As the precursor lands, a ligand already lets go of much of its hold on the metal, so its binding includes that, and its first barriers aren't those of the whole molecule. Whether a search finds such a form is partly chance, and can make similar precursors' binding differ by over 2 eV. The precursor's carbon has no sink in the model's main runs, so any that stays shuts the face, and limits the growth by assumption. A lack of deposition by the precursor alone, or a window's upper end, is therefore no sign that it's stable. In the other limit, if its carbon can also become graphite with no barrier, which may be too easy, the precursor alone still stops up to 650 °C in rev-vdW-DF2. Other residues, or fragments that don't reach bare C, can still shut the face, so that is no sign of stability either. Near or below the simulated amounts of N*, DFT's layers rebuild the face or react, so their saturation is unsure, and a real face may go on reacting."}, {"member": "[CuCl]3", "note": "None up to 923 K in RPBE. For this halide the functionals may err downhill. rev-vdW-DF2's enthalpy of 1/4 [CuCl]4(g) → Cu(s) + 1/2 Cl2(g) at 25 °C is 0.72 eV, 28% under ωB97M-V's 1.00 (which uses the metal's measured sublimation), and optB88-vdW's is near it. So their growth, above all by the precursor alone, may be false or begin too cold. Any metal from the precursor by itself grows at this compound face's rates, though it would soon cover the face, so such growth may be false. In rev-vdW-DF2 CuCl's dose is over 10,000 times its vapour pressure at 50 °C, so it would probably just condense there. The model doesn't let it, so any growth there may be false. Near or below the simulated amounts of Cu* and Cl*, DFT's layers rebuild the face or react, so their saturation is unsure, and a real face may go on reacting.", "rev-vdW-DF2": 748.0, "r²SCAN+rVV10": 798.0, "optB88-vdW": 798.0}, {"member": "[CuI]3", "note": "For this halide the functionals may err downhill. rev-vdW-DF2's enthalpy of 1/4 [CuI]4(g) → Cu(s) + 1/2 I2(g) at 25 °C is 0.16 eV, 62% under ωB97M-V's 0.42 (which uses the metal's measured sublimation), and optB88-vdW's is near it. So their growth, above all by the precursor alone, may be false or begin too cold. Any metal from the precursor by itself grows at this compound face's rates, though it would soon cover the face, so such growth may be false. In rev-vdW-DF2 CuI's dose is over 10,000 times its vapour pressure at 50 to 175 °C, so it would probably just condense there. The model doesn't let it, so any growth there may be false. Near or below the simulated amounts of Cu*, DFT's layers rebuild the face or react, so their saturation is unsure, and a real face may go on reacting.", "rev-vdW-DF2": 398.0, "r²SCAN+rVV10": 498.0, "optB88-vdW": 398.0, "RPBE": 498.0}], "agreement": {"margin": 25.0, "all methods but RPBE": {"on_each_member's_sign": {"agree": 3, "disagree": 0}, "on_each_pair's_order": {"agree": 3, "disagree": 0}}, "all methods": {"on_each_member's_sign": {"agree": 3, "disagree": 0}, "on_each_pair's_order": {"agree": 3, "disagree": 0}}, "r²SCAN+rVV10 against rev-vdW-DF2": {"on_each_member's_sign": {"agree": 3, "disagree": 0}, "on_each_pair's_order": {"agree": 3, "disagree": 0}, "mean_difference": 75.0, "mean_absolute_difference_as_percent_of_the_mean_size": 11.3, "mean_absolute_difference_in_changes_between_members_as_percent_of_their_mean_size": 11.1}, "optB88-vdW against rev-vdW-DF2": {"on_each_member's_sign": {"agree": 3, "disagree": 0}, "on_each_pair's_order": {"agree": 3, "disagree": 0}, "mean_difference": 25.0, "mean_absolute_difference_as_percent_of_the_mean_size": 3.8, "mean_absolute_difference_in_changes_between_members_as_percent_of_their_mean_size": 11.1}}}, {"quantity": "the lowest temperature at which one dose of the precursor by itself leaves a C atom a nm² in broken ligands, in K", "methods_and_checks": ["Our own mean-field simulations of thermal ALD on one face of the film, every 25 °C from 50 to 650 °C, with rate constants from plane-wave DFT: rev-vdW-DF2's structures and vibrations, and each functional's single points. Doses are 10 Pa of the precursor for 2 s and 100 Pa of each co-reactant for 10 s. optB88-vdW is close kin to rev-vdW-DF2, and RPBE has no dispersion, which can give a molecule a false barrier to landing. The model has only the film's own surface and buries free carbon only where a quantity says so, so it can miss the decomposition that ends a real window. It assumes that by-products never return, so that an uphill cycle can run, that a dose of Si or B limits itself, and that just one layer of a compound film can react in a cycle, and mixes freely. It also assumes that H and a co-reactant's own species don't crowd the precursor's, though in DFT's layers they do. Many windows rest on that, so a note gives rev-vdW-DF2's value with shared crowding where it differs. Each cycle has its own list of steps, whose choice can change a carbon-bearing precursor's growth hundreds of times, and decide whether there is any. A full layer can jam, since a step's products need their whole size in it, which can give a false lack of growth. Growth can be very sensitive to those sizes: making one residue 7% smaller cut one cycle's a hundredfold, and giving fragments that differ only in H their own sizes, in place of one, moved some onsets by over 200 K, in several functionals alike. Growth counts as the film's where it's near its composition, the precursor doesn't go on depositing with its residues, and no one foreign solid stays favoured, with over one atom a nm² of its foreign elements on the face, through all the doses (in unlimited growth, the precursor's) of the last cycle, or of most of the last ones where they swing. One usually is after some dose, so a real film may be impure. Growth doesn't count as self-limited where a longer dose of the precursor, or of a co-reactant with Al or Zn, was found to raise the deposit steeply, to several layers. All four functionals put every checked deposition from a halide, a carbonyl or RuO4 too far uphill, by about half of its enthalpy's mean size, so a lack of growth, or etching, may be false even where they agree. This model missed our pass mark against published processes (70% of each outcome right, and temperatures within 50 K, better than guessing their median and 75% in order). So did an earlier version, whose cases guided its changes. It ran at its own doses, on flat faces, and is fitted to no case, but wasn't built blind to any. Growth counted, self-limited or not, at any temperature that the paper tried, unless one foreign solid stayed favoured. The figures are rev-vdW-DF2's. Its new cases are too few for a pass. Of 6 processes that grew the metal, it grew it in 3, but all of those are just old cases with one more dose. In 6 that grew an oxide or a nitride, it grew no metal, but nothing else either. For 7 precursors, its temperatures of decomposition were a mean 219 K from the published ones (42% of the absolute temperature; +162 K with its sign), or 120 K (23%; +40 K) if their carbon can become graphite, against 85 K for guessing their median. Many of the published ones are only upper bounds, and one is disputed. On the old cases, which are no test of the changes, it grew the metal in 19 of the 24 that did (RPBE in 4, and rev-vdW-DF2 in 2 if every adsorbate crowds every other), and wrongly in 3 of the 11 that didn't. It was off by 78 K (16%; +58 K) in 18 lowest reported temperatures of growth, against 47 K for guessing, and by 267 K (50%; +255 K) in 8 of decomposition, or 126 K (24%; +37 K) with graphite, against 86 K. Temperatures outside 50 to 650 °C count as those ends, and without graphite 9 of the 15 precursors didn't decompose below 650 °C. Most of the processes that grew the metal burn the ligands of Ru, Rh or Ir, and none confirms the model's growth from a chloride, or of a silicide or an aluminide. The model also missed our pass mark on published processes for Co, Cu, Ni, Pt, W and four nitrides, with no silicide or aluminide among them. They were listed beforehand, but the model was then changed after runs on closely related cycles, and a few weren't calculated. In rev-vdW-DF2 it grew the metal in 13 of 15 that did (7 if every adsorbate crowds every other, and 4 in RPBE), though two of those were only a Cu precursor's own decomposition. The count stayed at 13 until more of nitrogen's steps were added, which made it 14, but that came after these results had been seen, so the gain is no test. It grew the metal in just 2 of 12 more that had been set aside as poorer tests. It grew a conducting nitride in 2 of 10 that did, and only from 450 °C. Of 28 that gave an oxide, another nitride or nothing, it wrongly grew the conductor in 11 (4 with that crowding), and nothing in 14. With O₂ or O₃ as the only co-reactant, all 12 processes of Co, Cu, Ni and W really gave oxides, but it gave the metal in 7. It was off by a mean 122 K (23% of the absolute temperature; +89 K with its sign) in 11 lowest reported temperatures of growth, most of all on the nitrides, against 79 K for guessing their median. In 11 temperatures of decomposition, many only bounds and none on Cu or Ni, it was off by 264 K (51%; +264 K), or 135 K (26%; +84 K) with graphite, against 66 K. Those figures count as 650 °C the 2 that didn't grow below that, and the 7 that didn't decompose (1 with graphite)."], "members": [{"member": "Cu(P(CH3)3)(acac)", "note": "Perhaps lower in rev-vdW-DF2, r²SCAN+rVV10, optB88-vdW and RPBE. As the precursor lands, a ligand already lets go of much of its hold on the metal, so its binding includes that, and its first barriers aren't those of the whole molecule. Whether a search finds such a form is partly chance, and can make similar precursors' binding differ by over 2 eV. The precursor's carbon has no sink in the model's main runs, so any that stays shuts the face, and limits the growth by assumption. A lack of deposition by the precursor alone, or a window's upper end, is therefore no sign that it's stable. In the other limit, if its carbon can also become graphite with no barrier, which may be too easy, the precursor alone still stops up to 650 °C in rev-vdW-DF2. Other residues, or fragments that don't reach bare C, can still shut the face, so that is no sign of stability either. Near or below the simulated amounts of O*, DFT's layers rebuild the face or react, so their saturation is unsure, and a real face may go on reacting.", "rev-vdW-DF2": 323.0, "r²SCAN+rVV10": 323.0, "optB88-vdW": 323.0, "RPBE": 323.0}, {"member": "Cu(P(CH3)3)Cp", "note": "As the precursor lands, a ligand already lets go of much of its hold on the metal, so its binding includes that, and its first barriers aren't those of the whole molecule. Whether a search finds such a form is partly chance, and can make similar precursors' binding differ by over 2 eV. The precursor's carbon has no sink in the model's main runs, so any that stays shuts the face, and limits the growth by assumption. A lack of deposition by the precursor alone, or a window's upper end, is therefore no sign that it's stable. In the other limit, if its carbon can also become graphite with no barrier, which may be too easy, the precursor alone first goes on depositing at 325 °C in rev-vdW-DF2. Only bare C atoms and chains become graphite, so any other fragments can jam the face, and delay that by over 100 K. Near or below the simulated amounts of Cu* and CH3*, DFT's layers rebuild the face or react, so their saturation is unsure, and a real face may go on reacting.", "rev-vdW-DF2": 448.0, "r²SCAN+rVV10": 398.0, "optB88-vdW": 448.0, "RPBE": 523.0}, {"member": "Cu(acac)2", "note": "Perhaps lower in rev-vdW-DF2, r²SCAN+rVV10, optB88-vdW and RPBE. As the precursor lands, a ligand already lets go of much of its hold on the metal, so its binding includes that, and its first barriers aren't those of the whole molecule. Whether a search finds such a form is partly chance, and can make similar precursors' binding differ by over 2 eV. The precursor's carbon has no sink in the model's main runs, so any that stays shuts the face, and limits the growth by assumption. A lack of deposition by the precursor alone, or a window's upper end, is therefore no sign that it's stable. In the other limit, if its carbon can also become graphite with no barrier, which may be too easy, the precursor alone still stops up to 650 °C in rev-vdW-DF2. Other residues, or fragments that don't reach bare C, can still shut the face, so that is no sign of stability either. Near or below the simulated amounts of O*, DFT's layers rebuild the face or react, so their saturation is unsure, and a real face may go on reacting.", "rev-vdW-DF2": 323.0, "r²SCAN+rVV10": 323.0, "optB88-vdW": 323.0, "RPBE": 323.0}, {"member": "Cu(dmap)2", "note": "Perhaps lower in RPBE. With shared crowding, 398 K. As the precursor lands, a ligand already lets go of much of its hold on the metal, so its binding includes that, and its first barriers aren't those of the whole molecule. Whether a search finds such a form is partly chance, and can make similar precursors' binding differ by over 2 eV. The precursor's carbon has no sink in the model's main runs, so any that stays shuts the face, and limits the growth by assumption. A lack of deposition by the precursor alone, or a window's upper end, is therefore no sign that it's stable. In the other limit, if its carbon can also become graphite with no barrier, which may be too easy, the precursor alone still stops up to 650 °C in rev-vdW-DF2. Other residues, or fragments that don't reach bare C, can still shut the face, so that is no sign of stability either. Near or below the simulated amounts of Cu*, dmap* and O*, DFT's layers rebuild the face or react, so their saturation is unsure, and a real face may go on reacting.", "rev-vdW-DF2": 423.0, "r²SCAN+rVV10": 423.0, "optB88-vdW": 448.0, "RPBE": 323.0}, {"member": "Cu(hfac)(cod)", "note": "Perhaps lower in rev-vdW-DF2, r²SCAN+rVV10, optB88-vdW and RPBE. As the precursor lands, a ligand already lets go of much of its hold on the metal, so its binding includes that, and its first barriers aren't those of the whole molecule. Whether a search finds such a form is partly chance, and can make similar precursors' binding differ by over 2 eV. The precursor's carbon has no sink in the model's main runs, so any that stays shuts the face, and limits the growth by assumption. A lack of deposition by the precursor alone, or a window's upper end, is therefore no sign that it's stable. In the other limit, if its carbon can also become graphite with no barrier, which may be too easy, the precursor alone still stops up to 650 °C in rev-vdW-DF2. Other residues, or fragments that don't reach bare C, can still shut the face, so that is no sign of stability either. Near or below the simulated amounts of F*, DFT's layers rebuild the face or react, so their saturation is unsure, and a real face may go on reacting.", "rev-vdW-DF2": 323.0, "r²SCAN+rVV10": 323.0, "optB88-vdW": 323.0, "RPBE": 323.0}, {"member": "Cu(hfac)(vtms)", "note": "Perhaps lower in rev-vdW-DF2, r²SCAN+rVV10, optB88-vdW and RPBE. The precursor's carbon has no sink in the model's main runs, so any that stays shuts the face, and limits the growth by assumption. A lack of deposition by the precursor alone, or a window's upper end, is therefore no sign that it's stable. In the other limit, if its carbon can also become graphite with no barrier, which may be too easy, the precursor alone still stops up to 650 °C in rev-vdW-DF2. Other residues, or fragments that don't reach bare C, can still shut the face, so that is no sign of stability either. Near or below the simulated amounts of F*, DFT's layers rebuild the face or react, so their saturation is unsure, and a real face may go on reacting.", "rev-vdW-DF2": 323.0, "r²SCAN+rVV10": 323.0, "optB88-vdW": 323.0, "RPBE": 323.0}, {"member": "Cu(hfac)2", "note": "Perhaps lower in rev-vdW-DF2, r²SCAN+rVV10, optB88-vdW and RPBE. As the precursor lands, a ligand already lets go of much of its hold on the metal, so its binding includes that, and its first barriers aren't those of the whole molecule. Whether a search finds such a form is partly chance, and can make similar precursors' binding differ by over 2 eV. The precursor's carbon has no sink in the model's main runs, so any that stays shuts the face, and limits the growth by assumption. A lack of deposition by the precursor alone, or a window's upper end, is therefore no sign that it's stable. In the other limit, if its carbon can also become graphite with no barrier, which may be too easy, the precursor alone still stops up to 650 °C in rev-vdW-DF2. Other residues, or fragments that don't reach bare C, can still shut the face, so that is no sign of stability either. Near or below the simulated amounts of F* and O*, DFT's layers rebuild the face or react, so their saturation is unsure, and a real face may go on reacting.", "rev-vdW-DF2": 323.0, "r²SCAN+rVV10": 323.0, "optB88-vdW": 323.0, "RPBE": 323.0}, {"member": "[Cu(Me-amd)]2", "note": "Perhaps lower in rev-vdW-DF2, r²SCAN+rVV10, optB88-vdW and RPBE. Any metal from the precursor by itself grows at this compound face's rates, though it would soon cover the face, so such growth may be false. As the precursor lands, a ligand already lets go of much of its hold on the metal, so its binding includes that, and its first barriers aren't those of the whole molecule. Whether a search finds such a form is partly chance, and can make similar precursors' binding differ by over 2 eV. The precursor's carbon has no sink in the model's main runs, so any that stays shuts the face, and limits the growth by assumption. A lack of deposition by the precursor alone, or a window's upper end, is therefore no sign that it's stable. In the other limit, if its carbon can also become graphite with no barrier, which may be too easy, the precursor alone first goes on depositing at 625 °C in rev-vdW-DF2. Only bare C atoms and chains become graphite, so any other fragments can jam the face, and delay that by over 100 K. Near or below the simulated amounts of Cu* and N*, DFT's layers rebuild the face or react, so their saturation is unsure, and a real face may go on reacting.", "rev-vdW-DF2": 323.0, "r²SCAN+rVV10": 323.0, "optB88-vdW": 323.0, "RPBE": 323.0}, {"member": "[Cu(iPr-amd)]2", "note": "Perhaps lower in rev-vdW-DF2, r²SCAN+rVV10, optB88-vdW and RPBE. As the precursor lands, a ligand already lets go of much of its hold on the metal, so its binding includes that, and its first barriers aren't those of the whole molecule. Whether a search finds such a form is partly chance, and can make similar precursors' binding differ by over 2 eV. The precursor's carbon has no sink in the model's main runs, so any that stays shuts the face, and limits the growth by assumption. A lack of deposition by the precursor alone, or a window's upper end, is therefore no sign that it's stable. In the other limit, if its carbon can also become graphite with no barrier, which may be too easy, the precursor alone still stops up to 650 °C in rev-vdW-DF2. Other residues, or fragments that don't reach bare C, can still shut the face, so that is no sign of stability either. Near or below the simulated amounts of N*, DFT's layers rebuild the face or react, so their saturation is unsure, and a real face may go on reacting.", "rev-vdW-DF2": 323.0, "r²SCAN+rVV10": 323.0, "optB88-vdW": 323.0, "RPBE": 323.0}], "agreement": {"margin": 25.0, "all methods but RPBE": {"on_each_member's_sign": {"agree": 9, "disagree": 0}, "on_each_pair's_order": {"agree": 14, "disagree": 0, "too_close_to_tell": 22}}, "all methods": {"on_each_member's_sign": {"agree": 9, "disagree": 0}, "on_each_pair's_order": {"agree": 7, "disagree": 0, "too_close_to_tell": 29}}, "r²SCAN+rVV10 against rev-vdW-DF2": {"on_each_member's_sign": {"agree": 9, "disagree": 0}, "on_each_pair's_order": {"agree": 14, "disagree": 0, "too_close_to_tell": 22}, "mean_difference": -5.56, "mean_absolute_difference_as_percent_of_the_mean_size": 1.6, "mean_absolute_difference_in_changes_between_members_as_percent_of_their_mean_size": 25.0}, "optB88-vdW against rev-vdW-DF2": {"on_each_member's_sign": {"agree": 9, "disagree": 0}, "on_each_pair's_order": {"agree": 14, "disagree": 0, "too_close_to_tell": 22}, "mean_difference": 2.78, "mean_absolute_difference_as_percent_of_the_mean_size": 0.8, "mean_absolute_difference_in_changes_between_members_as_percent_of_their_mean_size": 12.5}, "RPBE against rev-vdW-DF2": {"on_each_member's_sign": {"agree": 9, "disagree": 0}, "on_each_pair's_order": {"agree": 7, "disagree": 0, "too_close_to_tell": 29}, "mean_difference": -2.78, "mean_absolute_difference_as_percent_of_the_mean_size": 5.6, "mean_absolute_difference_in_changes_between_members_as_percent_of_their_mean_size": 87.5}}}, {"quantity": "the lowest temperature at which the precursor by itself goes on depositing if its carbon can also become graphite with no barrier, in K", "methods_and_checks": ["Our own mean-field simulations of thermal ALD on one face of the film, every 25 °C from 50 to 650 °C, with rate constants from plane-wave DFT: rev-vdW-DF2's structures and vibrations, and each functional's single points. Doses are 10 Pa of the precursor for 2 s and 100 Pa of each co-reactant for 10 s. optB88-vdW is close kin to rev-vdW-DF2, and RPBE has no dispersion, which can give a molecule a false barrier to landing. The model has only the film's own surface and buries free carbon only where a quantity says so, so it can miss the decomposition that ends a real window. It assumes that by-products never return, so that an uphill cycle can run, that a dose of Si or B limits itself, and that just one layer of a compound film can react in a cycle, and mixes freely. It also assumes that H and a co-reactant's own species don't crowd the precursor's, though in DFT's layers they do. Many windows rest on that, so a note gives rev-vdW-DF2's value with shared crowding where it differs. Each cycle has its own list of steps, whose choice can change a carbon-bearing precursor's growth hundreds of times, and decide whether there is any. A full layer can jam, since a step's products need their whole size in it, which can give a false lack of growth. Growth can be very sensitive to those sizes: making one residue 7% smaller cut one cycle's a hundredfold, and giving fragments that differ only in H their own sizes, in place of one, moved some onsets by over 200 K, in several functionals alike. Growth counts as the film's where it's near its composition, the precursor doesn't go on depositing with its residues, and no one foreign solid stays favoured, with over one atom a nm² of its foreign elements on the face, through all the doses (in unlimited growth, the precursor's) of the last cycle, or of most of the last ones where they swing. One usually is after some dose, so a real film may be impure. Growth doesn't count as self-limited where a longer dose of the precursor, or of a co-reactant with Al or Zn, was found to raise the deposit steeply, to several layers. All four functionals put every checked deposition from a halide, a carbonyl or RuO4 too far uphill, by about half of its enthalpy's mean size, so a lack of growth, or etching, may be false even where they agree. This model missed our pass mark against published processes (70% of each outcome right, and temperatures within 50 K, better than guessing their median and 75% in order). So did an earlier version, whose cases guided its changes. It ran at its own doses, on flat faces, and is fitted to no case, but wasn't built blind to any. Growth counted, self-limited or not, at any temperature that the paper tried, unless one foreign solid stayed favoured. The figures are rev-vdW-DF2's. Its new cases are too few for a pass. Of 6 processes that grew the metal, it grew it in 3, but all of those are just old cases with one more dose. In 6 that grew an oxide or a nitride, it grew no metal, but nothing else either. For 7 precursors, its temperatures of decomposition were a mean 219 K from the published ones (42% of the absolute temperature; +162 K with its sign), or 120 K (23%; +40 K) if their carbon can become graphite, against 85 K for guessing their median. Many of the published ones are only upper bounds, and one is disputed. On the old cases, which are no test of the changes, it grew the metal in 19 of the 24 that did (RPBE in 4, and rev-vdW-DF2 in 2 if every adsorbate crowds every other), and wrongly in 3 of the 11 that didn't. It was off by 78 K (16%; +58 K) in 18 lowest reported temperatures of growth, against 47 K for guessing, and by 267 K (50%; +255 K) in 8 of decomposition, or 126 K (24%; +37 K) with graphite, against 86 K. Temperatures outside 50 to 650 °C count as those ends, and without graphite 9 of the 15 precursors didn't decompose below 650 °C. Most of the processes that grew the metal burn the ligands of Ru, Rh or Ir, and none confirms the model's growth from a chloride, or of a silicide or an aluminide. The model also missed our pass mark on published processes for Co, Cu, Ni, Pt, W and four nitrides, with no silicide or aluminide among them. They were listed beforehand, but the model was then changed after runs on closely related cycles, and a few weren't calculated. In rev-vdW-DF2 it grew the metal in 13 of 15 that did (7 if every adsorbate crowds every other, and 4 in RPBE), though two of those were only a Cu precursor's own decomposition. The count stayed at 13 until more of nitrogen's steps were added, which made it 14, but that came after these results had been seen, so the gain is no test. It grew the metal in just 2 of 12 more that had been set aside as poorer tests. It grew a conducting nitride in 2 of 10 that did, and only from 450 °C. Of 28 that gave an oxide, another nitride or nothing, it wrongly grew the conductor in 11 (4 with that crowding), and nothing in 14. With O₂ or O₃ as the only co-reactant, all 12 processes of Co, Cu, Ni and W really gave oxides, but it gave the metal in 7. It was off by a mean 122 K (23% of the absolute temperature; +89 K with its sign) in 11 lowest reported temperatures of growth, most of all on the nitrides, against 79 K for guessing their median. In 11 temperatures of decomposition, many only bounds and none on Cu or Ni, it was off by 264 K (51%; +264 K), or 135 K (26%; +84 K) with graphite, against 66 K. Those figures count as 650 °C the 2 that didn't grow below that, and the 7 that didn't decompose (1 with graphite)."], "members": [{"member": "Cu(P(CH3)3)(acac)", "note": "No temperature can be given in rev-vdW-DF2, r²SCAN+rVV10, optB88-vdW and RPBE. As the precursor lands, a ligand already lets go of much of its hold on the metal, so its binding includes that, and its first barriers aren't those of the whole molecule. Whether a search finds such a form is partly chance, and can make similar precursors' binding differ by over 2 eV. The precursor's carbon has no sink in the model's main runs, so any that stays shuts the face, and limits the growth by assumption. A lack of deposition by the precursor alone, or a window's upper end, is therefore no sign that it's stable. In the other limit, if its carbon can also become graphite with no barrier, which may be too easy, the precursor alone still stops up to 650 °C in rev-vdW-DF2. Other residues, or fragments that don't reach bare C, can still shut the face, so that is no sign of stability either. Near or below the simulated amounts of O*, DFT's layers rebuild the face or react, so their saturation is unsure, and a real face may go on reacting."}, {"member": "Cu(P(CH3)3)Cp", "note": "With shared crowding, 573 K. As the precursor lands, a ligand already lets go of much of its hold on the metal, so its binding includes that, and its first barriers aren't those of the whole molecule. Whether a search finds such a form is partly chance, and can make similar precursors' binding differ by over 2 eV. The precursor's carbon has no sink in the model's main runs, so any that stays shuts the face, and limits the growth by assumption. A lack of deposition by the precursor alone, or a window's upper end, is therefore no sign that it's stable. In the other limit, if its carbon can also become graphite with no barrier, which may be too easy, the precursor alone first goes on depositing at 325 °C in rev-vdW-DF2. Only bare C atoms and chains become graphite, so any other fragments can jam the face, and delay that by over 100 K. Near or below the simulated amounts of Cu* and CH3*, DFT's layers rebuild the face or react, so their saturation is unsure, and a real face may go on reacting.", "rev-vdW-DF2": 598.0, "r²SCAN+rVV10": 623.0, "optB88-vdW": 598.0, "RPBE": 673.0}, {"member": "Cu(acac)2", "note": "No temperature can be given in rev-vdW-DF2, r²SCAN+rVV10, optB88-vdW and RPBE. As the precursor lands, a ligand already lets go of much of its hold on the metal, so its binding includes that, and its first barriers aren't those of the whole molecule. Whether a search finds such a form is partly chance, and can make similar precursors' binding differ by over 2 eV. The precursor's carbon has no sink in the model's main runs, so any that stays shuts the face, and limits the growth by assumption. A lack of deposition by the precursor alone, or a window's upper end, is therefore no sign that it's stable. In the other limit, if its carbon can also become graphite with no barrier, which may be too easy, the precursor alone still stops up to 650 °C in rev-vdW-DF2. Other residues, or fragments that don't reach bare C, can still shut the face, so that is no sign of stability either. Near or below the simulated amounts of O*, DFT's layers rebuild the face or react, so their saturation is unsure, and a real face may go on reacting."}, {"member": "Cu(dmap)2", "note": "No temperature can be given in rev-vdW-DF2, r²SCAN+rVV10, optB88-vdW and RPBE. As the precursor lands, a ligand already lets go of much of its hold on the metal, so its binding includes that, and its first barriers aren't those of the whole molecule. Whether a search finds such a form is partly chance, and can make similar precursors' binding differ by over 2 eV. The precursor's carbon has no sink in the model's main runs, so any that stays shuts the face, and limits the growth by assumption. A lack of deposition by the precursor alone, or a window's upper end, is therefore no sign that it's stable. In the other limit, if its carbon can also become graphite with no barrier, which may be too easy, the precursor alone still stops up to 650 °C in rev-vdW-DF2. Other residues, or fragments that don't reach bare C, can still shut the face, so that is no sign of stability either. Near or below the simulated amounts of Cu*, dmap* and O*, DFT's layers rebuild the face or react, so their saturation is unsure, and a real face may go on reacting."}, {"member": "Cu(hfac)(cod)", "note": "No temperature can be given in rev-vdW-DF2, r²SCAN+rVV10, optB88-vdW and RPBE. As the precursor lands, a ligand already lets go of much of its hold on the metal, so its binding includes that, and its first barriers aren't those of the whole molecule. Whether a search finds such a form is partly chance, and can make similar precursors' binding differ by over 2 eV. The precursor's carbon has no sink in the model's main runs, so any that stays shuts the face, and limits the growth by assumption. A lack of deposition by the precursor alone, or a window's upper end, is therefore no sign that it's stable. In the other limit, if its carbon can also become graphite with no barrier, which may be too easy, the precursor alone still stops up to 650 °C in rev-vdW-DF2. Other residues, or fragments that don't reach bare C, can still shut the face, so that is no sign of stability either. Near or below the simulated amounts of F*, DFT's layers rebuild the face or react, so their saturation is unsure, and a real face may go on reacting."}, {"member": "Cu(hfac)(vtms)", "note": "No temperature can be given in rev-vdW-DF2, r²SCAN+rVV10, optB88-vdW and RPBE. The precursor's carbon has no sink in the model's main runs, so any that stays shuts the face, and limits the growth by assumption. A lack of deposition by the precursor alone, or a window's upper end, is therefore no sign that it's stable. In the other limit, if its carbon can also become graphite with no barrier, which may be too easy, the precursor alone still stops up to 650 °C in rev-vdW-DF2. Other residues, or fragments that don't reach bare C, can still shut the face, so that is no sign of stability either. Near or below the simulated amounts of F*, DFT's layers rebuild the face or react, so their saturation is unsure, and a real face may go on reacting."}, {"member": "Cu(hfac)2", "note": "No temperature can be given in rev-vdW-DF2, r²SCAN+rVV10, optB88-vdW and RPBE. As the precursor lands, a ligand already lets go of much of its hold on the metal, so its binding includes that, and its first barriers aren't those of the whole molecule. Whether a search finds such a form is partly chance, and can make similar precursors' binding differ by over 2 eV. The precursor's carbon has no sink in the model's main runs, so any that stays shuts the face, and limits the growth by assumption. A lack of deposition by the precursor alone, or a window's upper end, is therefore no sign that it's stable. In the other limit, if its carbon can also become graphite with no barrier, which may be too easy, the precursor alone still stops up to 650 °C in rev-vdW-DF2. Other residues, or fragments that don't reach bare C, can still shut the face, so that is no sign of stability either. Near or below the simulated amounts of F* and O*, DFT's layers rebuild the face or react, so their saturation is unsure, and a real face may go on reacting."}, {"member": "[Cu(Me-amd)]2", "note": "No temperature can be given in r²SCAN+rVV10, optB88-vdW and RPBE. With shared crowding, none. Any metal from the precursor by itself grows at this compound face's rates, though it would soon cover the face, so such growth may be false. As the precursor lands, a ligand already lets go of much of its hold on the metal, so its binding includes that, and its first barriers aren't those of the whole molecule. Whether a search finds such a form is partly chance, and can make similar precursors' binding differ by over 2 eV. The precursor's carbon has no sink in the model's main runs, so any that stays shuts the face, and limits the growth by assumption. A lack of deposition by the precursor alone, or a window's upper end, is therefore no sign that it's stable. In the other limit, if its carbon can also become graphite with no barrier, which may be too easy, the precursor alone first goes on depositing at 625 °C in rev-vdW-DF2. Only bare C atoms and chains become graphite, so any other fragments can jam the face, and delay that by over 100 K. Near or below the simulated amounts of Cu* and N*, DFT's layers rebuild the face or react, so their saturation is unsure, and a real face may go on reacting.", "rev-vdW-DF2": 898.0}, {"member": "[Cu(iPr-amd)]2", "note": "No temperature can be given in rev-vdW-DF2, r²SCAN+rVV10, optB88-vdW and RPBE. As the precursor lands, a ligand already lets go of much of its hold on the metal, so its binding includes that, and its first barriers aren't those of the whole molecule. Whether a search finds such a form is partly chance, and can make similar precursors' binding differ by over 2 eV. The precursor's carbon has no sink in the model's main runs, so any that stays shuts the face, and limits the growth by assumption. A lack of deposition by the precursor alone, or a window's upper end, is therefore no sign that it's stable. In the other limit, if its carbon can also become graphite with no barrier, which may be too easy, the precursor alone still stops up to 650 °C in rev-vdW-DF2. Other residues, or fragments that don't reach bare C, can still shut the face, so that is no sign of stability either. Near or below the simulated amounts of N*, DFT's layers rebuild the face or react, so their saturation is unsure, and a real face may go on reacting."}]}, {"quantity": "the width of the film's window of self-limited growth up to 400 °C, in K (25 for each temperature in it)", "methods_and_checks": ["Our own mean-field simulations of thermal ALD on one face of the film, every 25 °C from 50 to 650 °C, with rate constants from plane-wave DFT: rev-vdW-DF2's structures and vibrations, and each functional's single points. Doses are 10 Pa of the precursor for 2 s and 100 Pa of each co-reactant for 10 s. optB88-vdW is close kin to rev-vdW-DF2, and RPBE has no dispersion, which can give a molecule a false barrier to landing. The model has only the film's own surface and buries free carbon only where a quantity says so, so it can miss the decomposition that ends a real window. It assumes that by-products never return, so that an uphill cycle can run, that a dose of Si or B limits itself, and that just one layer of a compound film can react in a cycle, and mixes freely. It also assumes that H and a co-reactant's own species don't crowd the precursor's, though in DFT's layers they do. Many windows rest on that, so a note gives rev-vdW-DF2's value with shared crowding where it differs. Each cycle has its own list of steps, whose choice can change a carbon-bearing precursor's growth hundreds of times, and decide whether there is any. A full layer can jam, since a step's products need their whole size in it, which can give a false lack of growth. Growth can be very sensitive to those sizes: making one residue 7% smaller cut one cycle's a hundredfold, and giving fragments that differ only in H their own sizes, in place of one, moved some onsets by over 200 K, in several functionals alike. Growth counts as the film's where it's near its composition, the precursor doesn't go on depositing with its residues, and no one foreign solid stays favoured, with over one atom a nm² of its foreign elements on the face, through all the doses (in unlimited growth, the precursor's) of the last cycle, or of most of the last ones where they swing. One usually is after some dose, so a real film may be impure. Growth doesn't count as self-limited where a longer dose of the precursor, or of a co-reactant with Al or Zn, was found to raise the deposit steeply, to several layers. All four functionals put every checked deposition from a halide, a carbonyl or RuO4 too far uphill, by about half of its enthalpy's mean size, so a lack of growth, or etching, may be false even where they agree. This model missed our pass mark against published processes (70% of each outcome right, and temperatures within 50 K, better than guessing their median and 75% in order). So did an earlier version, whose cases guided its changes. It ran at its own doses, on flat faces, and is fitted to no case, but wasn't built blind to any. Growth counted, self-limited or not, at any temperature that the paper tried, unless one foreign solid stayed favoured. The figures are rev-vdW-DF2's. Its new cases are too few for a pass. Of 6 processes that grew the metal, it grew it in 3, but all of those are just old cases with one more dose. In 6 that grew an oxide or a nitride, it grew no metal, but nothing else either. For 7 precursors, its temperatures of decomposition were a mean 219 K from the published ones (42% of the absolute temperature; +162 K with its sign), or 120 K (23%; +40 K) if their carbon can become graphite, against 85 K for guessing their median. Many of the published ones are only upper bounds, and one is disputed. On the old cases, which are no test of the changes, it grew the metal in 19 of the 24 that did (RPBE in 4, and rev-vdW-DF2 in 2 if every adsorbate crowds every other), and wrongly in 3 of the 11 that didn't. It was off by 78 K (16%; +58 K) in 18 lowest reported temperatures of growth, against 47 K for guessing, and by 267 K (50%; +255 K) in 8 of decomposition, or 126 K (24%; +37 K) with graphite, against 86 K. Temperatures outside 50 to 650 °C count as those ends, and without graphite 9 of the 15 precursors didn't decompose below 650 °C. Most of the processes that grew the metal burn the ligands of Ru, Rh or Ir, and none confirms the model's growth from a chloride, or of a silicide or an aluminide. The model also missed our pass mark on published processes for Co, Cu, Ni, Pt, W and four nitrides, with no silicide or aluminide among them. They were listed beforehand, but the model was then changed after runs on closely related cycles, and a few weren't calculated. In rev-vdW-DF2 it grew the metal in 13 of 15 that did (7 if every adsorbate crowds every other, and 4 in RPBE), though two of those were only a Cu precursor's own decomposition. The count stayed at 13 until more of nitrogen's steps were added, which made it 14, but that came after these results had been seen, so the gain is no test. It grew the metal in just 2 of 12 more that had been set aside as poorer tests. It grew a conducting nitride in 2 of 10 that did, and only from 450 °C. Of 28 that gave an oxide, another nitride or nothing, it wrongly grew the conductor in 11 (4 with that crowding), and nothing in 14. With O₂ or O₃ as the only co-reactant, all 12 processes of Co, Cu, Ni and W really gave oxides, but it gave the metal in 7. It was off by a mean 122 K (23% of the absolute temperature; +89 K with its sign) in 11 lowest reported temperatures of growth, most of all on the nitrides, against 79 K for guessing their median. In 11 temperatures of decomposition, many only bounds and none on Cu or Ni, it was off by 264 K (51%; +264 K), or 135 K (26%; +84 K) with graphite, against 66 K. Those figures count as 650 °C the 2 that didn't grow below that, and the 7 that didn't decompose (1 with graphite)."], "members": [{"member": "Cu(P(CH3)3)(acac)", "note": "As the precursor lands, a ligand already lets go of much of its hold on the metal, so its binding includes that, and its first barriers aren't those of the whole molecule. Whether a search finds such a form is partly chance, and can make similar precursors' binding differ by over 2 eV. The precursor's carbon has no sink in the model's main runs, so any that stays shuts the face, and limits the growth by assumption. A lack of deposition by the precursor alone, or a window's upper end, is therefore no sign that it's stable. In the other limit, if its carbon can also become graphite with no barrier, which may be too easy, the precursor alone still stops up to 650 °C in rev-vdW-DF2. Other residues, or fragments that don't reach bare C, can still shut the face, so that is no sign of stability either. At 225 °C in optB88-vdW the cycles don't settle, but swing, and their mean is given. Such swings need the model's uniform layer, and may not be real. Near or below the simulated amounts of O*, DFT's layers rebuild the face or react, so their saturation is unsure, and a real face may go on reacting.", "rev-vdW-DF2": 0.0, "r²SCAN+rVV10": 0.0, "optB88-vdW": 0.0, "RPBE": 0.0}, {"member": "Cu(P(CH3)3)Cp", "note": "As the precursor lands, a ligand already lets go of much of its hold on the metal, so its binding includes that, and its first barriers aren't those of the whole molecule. Whether a search finds such a form is partly chance, and can make similar precursors' binding differ by over 2 eV. The precursor's carbon has no sink in the model's main runs, so any that stays shuts the face, and limits the growth by assumption. A lack of deposition by the precursor alone, or a window's upper end, is therefore no sign that it's stable. In the other limit, if its carbon can also become graphite with no barrier, which may be too easy, the precursor alone first goes on depositing at 325 °C in rev-vdW-DF2. Only bare C atoms and chains become graphite, so any other fragments can jam the face, and delay that by over 100 K. At 350 °C in rev-vdW-DF2; 400 °C in optB88-vdW the cycles don't settle, but swing, and their mean is given. Such swings need the model's uniform layer, and may not be real. In rev-vdW-DF2 at 350 to 400 °C a dose converts or removes nearly all of the main solid in the one layer within reach, so with a deeper reach it might go on. Near or below the simulated amounts of Cu* and CH3*, DFT's layers rebuild the face or react, so their saturation is unsure, and a real face may go on reacting.", "rev-vdW-DF2": 0.0, "r²SCAN+rVV10": 0.0, "optB88-vdW": 0.0, "RPBE": 0.0}, {"member": "Cu(acac)2", "note": "As the precursor lands, a ligand already lets go of much of its hold on the metal, so its binding includes that, and its first barriers aren't those of the whole molecule. Whether a search finds such a form is partly chance, and can make similar precursors' binding differ by over 2 eV. The precursor's carbon has no sink in the model's main runs, so any that stays shuts the face, and limits the growth by assumption. A lack of deposition by the precursor alone, or a window's upper end, is therefore no sign that it's stable. In the other limit, if its carbon can also become graphite with no barrier, which may be too easy, the precursor alone still stops up to 650 °C in rev-vdW-DF2. Other residues, or fragments that don't reach bare C, can still shut the face, so that is no sign of stability either. Near or below the simulated amounts of O*, DFT's layers rebuild the face or react, so their saturation is unsure, and a real face may go on reacting.", "rev-vdW-DF2": 0.0, "r²SCAN+rVV10": 0.0, "optB88-vdW": 0.0, "RPBE": 0.0}, {"member": "Cu(dmap)2", "note": "As the precursor lands, a ligand already lets go of much of its hold on the metal, so its binding includes that, and its first barriers aren't those of the whole molecule. Whether a search finds such a form is partly chance, and can make similar precursors' binding differ by over 2 eV. The precursor's carbon has no sink in the model's main runs, so any that stays shuts the face, and limits the growth by assumption. A lack of deposition by the precursor alone, or a window's upper end, is therefore no sign that it's stable. In the other limit, if its carbon can also become graphite with no barrier, which may be too easy, the precursor alone still stops up to 650 °C in rev-vdW-DF2. Other residues, or fragments that don't reach bare C, can still shut the face, so that is no sign of stability either. At 125 °C in optB88-vdW, where no growth is given, Cu starts to deposit within 200 more cycles, though perhaps not as the pure film. A functional was run so long at one temperature at most, so growth may start late at others too. At 275 °C in rev-vdW-DF2; 300 °C in r²SCAN+rVV10; 275 °C in optB88-vdW; 200 °C in RPBE the cycles don't settle, but swing, and their mean is given. Such swings need the model's uniform layer, and may not be real. In rev-vdW-DF2 at 275 to 300 °C a dose converts or removes nearly all of the main solid in the one layer within reach, so with a deeper reach it might go on. Near or below the simulated amounts of Cu*, dmap* and O*, DFT's layers rebuild the face or react, so their saturation is unsure, and a real face may go on reacting.", "rev-vdW-DF2": 0.0, "r²SCAN+rVV10": 0.0, "optB88-vdW": 0.0, "RPBE": 0.0}, {"member": "Cu(hfac)(cod)", "note": "As the precursor lands, a ligand already lets go of much of its hold on the metal, so its binding includes that, and its first barriers aren't those of the whole molecule. Whether a search finds such a form is partly chance, and can make similar precursors' binding differ by over 2 eV. The precursor's carbon has no sink in the model's main runs, so any that stays shuts the face, and limits the growth by assumption. A lack of deposition by the precursor alone, or a window's upper end, is therefore no sign that it's stable. In the other limit, if its carbon can also become graphite with no barrier, which may be too easy, the precursor alone still stops up to 650 °C in rev-vdW-DF2. Other residues, or fragments that don't reach bare C, can still shut the face, so that is no sign of stability either. Near or below the simulated amounts of F*, DFT's layers rebuild the face or react, so their saturation is unsure, and a real face may go on reacting.", "rev-vdW-DF2": 0.0, "r²SCAN+rVV10": 0.0, "optB88-vdW": 0.0, "RPBE": 0.0}, {"member": "Cu(hfac)(vtms)", "note": "The precursor's carbon has no sink in the model's main runs, so any that stays shuts the face, and limits the growth by assumption. A lack of deposition by the precursor alone, or a window's upper end, is therefore no sign that it's stable. In the other limit, if its carbon can also become graphite with no barrier, which may be too easy, the precursor alone still stops up to 650 °C in rev-vdW-DF2. Other residues, or fragments that don't reach bare C, can still shut the face, so that is no sign of stability either. Near or below the simulated amounts of F*, DFT's layers rebuild the face or react, so their saturation is unsure, and a real face may go on reacting.", "rev-vdW-DF2": 0.0, "r²SCAN+rVV10": 0.0, "optB88-vdW": 0.0, "RPBE": 0.0}, {"member": "Cu(hfac)2", "note": "As the precursor lands, a ligand already lets go of much of its hold on the metal, so its binding includes that, and its first barriers aren't those of the whole molecule. Whether a search finds such a form is partly chance, and can make similar precursors' binding differ by over 2 eV. The precursor's carbon has no sink in the model's main runs, so any that stays shuts the face, and limits the growth by assumption. A lack of deposition by the precursor alone, or a window's upper end, is therefore no sign that it's stable. In the other limit, if its carbon can also become graphite with no barrier, which may be too easy, the precursor alone still stops up to 650 °C in rev-vdW-DF2. Other residues, or fragments that don't reach bare C, can still shut the face, so that is no sign of stability either. At 375 to 400 °C in rev-vdW-DF2; 300 to 325 °C in r²SCAN+rVV10; 375 to 400 °C in optB88-vdW the cycles don't settle, but swing, and their mean is given. Such swings need the model's uniform layer, and may not be real. Near or below the simulated amounts of F* and O*, DFT's layers rebuild the face or react, so their saturation is unsure, and a real face may go on reacting.", "rev-vdW-DF2": 0.0, "r²SCAN+rVV10": 0.0, "optB88-vdW": 0.0, "RPBE": 0.0}, {"member": "[Cu(Me-amd)]2", "note": "Any metal from the precursor by itself grows at this compound face's rates, though it would soon cover the face, so such growth may be false. As the precursor lands, a ligand already lets go of much of its hold on the metal, so its binding includes that, and its first barriers aren't those of the whole molecule. Whether a search finds such a form is partly chance, and can make similar precursors' binding differ by over 2 eV. The precursor's carbon has no sink in the model's main runs, so any that stays shuts the face, and limits the growth by assumption. A lack of deposition by the precursor alone, or a window's upper end, is therefore no sign that it's stable. In the other limit, if its carbon can also become graphite with no barrier, which may be too easy, the precursor alone first goes on depositing at 625 °C in rev-vdW-DF2. Only bare C atoms and chains become graphite, so any other fragments can jam the face, and delay that by over 100 K. At 325 °C in r²SCAN+rVV10; 175 to 200 °C in optB88-vdW the cycles don't settle, but swing, and their mean is given. Such swings need the model's uniform layer, and may not be real. Near or below the simulated amounts of Cu* and N*, DFT's layers rebuild the face or react, so their saturation is unsure, and a real face may go on reacting.", "rev-vdW-DF2": 0.0, "r²SCAN+rVV10": 0.0, "optB88-vdW": 0.0, "RPBE": 0.0}, {"member": "[Cu(iPr-amd)]2", "note": "As the precursor lands, a ligand already lets go of much of its hold on the metal, so its binding includes that, and its first barriers aren't those of the whole molecule. Whether a search finds such a form is partly chance, and can make similar precursors' binding differ by over 2 eV. The precursor's carbon has no sink in the model's main runs, so any that stays shuts the face, and limits the growth by assumption. A lack of deposition by the precursor alone, or a window's upper end, is therefore no sign that it's stable. In the other limit, if its carbon can also become graphite with no barrier, which may be too easy, the precursor alone still stops up to 650 °C in rev-vdW-DF2. Other residues, or fragments that don't reach bare C, can still shut the face, so that is no sign of stability either. Near or below the simulated amounts of N*, DFT's layers rebuild the face or react, so their saturation is unsure, and a real face may go on reacting.", "rev-vdW-DF2": 0.0, "r²SCAN+rVV10": 0.0, "optB88-vdW": 0.0, "RPBE": 0.0}, {"member": "[CuCl]3", "note": "For this halide the functionals may err downhill. rev-vdW-DF2's enthalpy of 1/4 [CuCl]4(g) → Cu(s) + 1/2 Cl2(g) at 25 °C is 0.72 eV, 28% under ωB97M-V's 1.00 (which uses the metal's measured sublimation), and optB88-vdW's is near it. So their growth, above all by the precursor alone, may be false or begin too cold. Any metal from the precursor by itself grows at this compound face's rates, though it would soon cover the face, so such growth may be false. In rev-vdW-DF2 CuCl's dose is over 10,000 times its vapour pressure at 50 °C, so it would probably just condense there. The model doesn't let it, so any growth there may be false. In rev-vdW-DF2 at 300 to 400 °C a dose converts or removes nearly all of the main solid in the one layer within reach, so with a deeper reach it might go on. Near or below the simulated amounts of Cu*, CH3*, CH* and Cl*, DFT's layers rebuild the face or react, so their saturation is unsure, and a real face may go on reacting.", "rev-vdW-DF2": 0.0, "r²SCAN+rVV10": 0.0, "optB88-vdW": 0.0, "RPBE": 0.0}, {"member": "[CuI]3", "note": "For this halide the functionals may err downhill. rev-vdW-DF2's enthalpy of 1/4 [CuI]4(g) → Cu(s) + 1/2 I2(g) at 25 °C is 0.16 eV, 62% under ωB97M-V's 0.42 (which uses the metal's measured sublimation), and optB88-vdW's is near it. So their growth, above all by the precursor alone, may be false or begin too cold. Any metal from the precursor by itself grows at this compound face's rates, though it would soon cover the face, so such growth may be false. In rev-vdW-DF2 CuI's dose is over 10,000 times its vapour pressure at 50 to 175 °C, so it would probably just condense there. The model doesn't let it, so any growth there may be false. Growth counts as self-limited at 275 to 300 °C in r²SCAN+rVV10, though it's unlimited at a lower temperature. Only thresholds tell the two apart, so it may still rise in step with the dose. Near or below the simulated amounts of Cu*, CH3* and CH*, DFT's layers rebuild the face or react, so their saturation is unsure, and a real face may go on reacting.", "rev-vdW-DF2": 0.0, "r²SCAN+rVV10": 0.0, "optB88-vdW": 0.0, "RPBE": 0.0}], "agreement": {"margin": 25.0, "all methods but RPBE": {"on_each_member's_sign": {"agree": 0, "disagree": 0, "too_close_to_tell": 11}, "on_each_pair's_order": {"agree": 0, "disagree": 0, "too_close_to_tell": 55}}, "all methods": {"on_each_member's_sign": {"agree": 0, "disagree": 0, "too_close_to_tell": 11}, "on_each_pair's_order": {"agree": 0, "disagree": 0, "too_close_to_tell": 55}}, "r²SCAN+rVV10 against rev-vdW-DF2": {"on_each_member's_sign": {"agree": 0, "disagree": 0, "too_close_to_tell": 11}, "on_each_pair's_order": {"agree": 0, "disagree": 0, "too_close_to_tell": 55}, "mean_difference": 0.0, "mean_absolute_difference_as_percent_of_the_mean_size": null, "mean_absolute_difference_in_changes_between_members_as_percent_of_their_mean_size": null}, "optB88-vdW against rev-vdW-DF2": {"on_each_member's_sign": {"agree": 0, "disagree": 0, "too_close_to_tell": 11}, "on_each_pair's_order": {"agree": 0, "disagree": 0, "too_close_to_tell": 55}, "mean_difference": 0.0, "mean_absolute_difference_as_percent_of_the_mean_size": null, "mean_absolute_difference_in_changes_between_members_as_percent_of_their_mean_size": null}, "RPBE against rev-vdW-DF2": {"on_each_member's_sign": {"agree": 0, "disagree": 0, "too_close_to_tell": 11}, "on_each_pair's_order": {"agree": 0, "disagree": 0, "too_close_to_tell": 55}, "mean_difference": 0.0, "mean_absolute_difference_as_percent_of_the_mean_size": null, "mean_absolute_difference_in_changes_between_members_as_percent_of_their_mean_size": null}}}]}